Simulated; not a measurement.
{"series": "Local modes of an interstitial H paired with another defect, in zinc-blende ZnTe", "what_changes": "the partner, with the pair's charge", "about": "These values are gathered from the members' own records, and the series may have further members that aren't given here. A pair of members is compared in the methods that have both. The methods disagree on it if two put it in opposite orders, each by more than any stated margin, and it's otherwise too close to tell if one is within that margin. Signs are counted likewise. A percentage is null where the mean size is within the margin. Agreement between methods doesn't show that they're right.", "quantities": [{"quantity": "the harmonic wavenumber of the highest local vibrational mode of the defect's light atoms and their neighbours, in cm⁻¹", "methods_and_checks": ["Plane-wave PAW DFT in VASP, by finite displacements, in cells of 64 to 224 sites. Each method relaxes the defect itself, on one fixed lattice. A mode counts as local only outside the host's phonon bands, so a defect with none may still vibrate faster than one whose mode lies in a gap between them. Another method's value is for the mode that is highest in r²SCAN, though it may not be that method's own highest. It's r²SCAN's value times their ratio, which may be from a smaller cell or fewer k-points. A small v is a vacancy. For modes of H, r²SCAN passed a check against 43 measured lines, mostly stretches, in Si, Ge, III–V and II–VI compounds and oxides. Taking the anharmonic fundamental where one is given, it was 3.3% off on average and 12% at worst, and its changes between defects in one host were 15% off, with the right sign in all 61 that were over 3%. Ten of those stretches have only a harmonic value, which was 5% too high on average. With the same anharmonic shifts, HSE06 was about 4% off (mostly too high), PBEsol 6% (mostly too low) and RPBE 3%."], "members": [{"member": "v_Te–H_i(+1)", "note": "In r²SCAN it lies 435% above the host's phonon bands. The light atom with the largest share is H (100%), which is nearest to Zn at 1.79 Å and Zn at 1.79 Å.", "r²SCAN": 1088.0, "HSE06": 1106.0, "PBEsol": 1085.0, "RPBE": 1115.0}, {"member": "v_Zn–H_i(-1)", "note": "In r²SCAN it lies 889% above the host's phonon bands. The light atom with the largest share is H (99%), which is nearest to Te at 1.67 Å.", "r²SCAN": 2013.0, "HSE06": 2028.0, "PBEsol": 1835.0, "RPBE": 1897.0}, {"member": "H_i–H_i(0)", "note": "In r²SCAN it lies 1978% above the host's phonon bands. The light atom with the largest share is H (50%), which is nearest to H at 0.75 Å.", "r²SCAN": 4229.0, "HSE06": 4216.0, "PBEsol": 3918.0, "RPBE": 4146.0}, {"member": "N_Te–H_i(0)", "note": "In r²SCAN it lies 1545% above the host's phonon bands. The light atom with the largest share is H (94%), which is nearest to N at 1.03 Å.", "r²SCAN": 3347.0, "HSE06": 3419.0, "PBEsol": 3262.0, "RPBE": 3306.0}, {"member": "Al_Zn–H_i(0)", "note": "In r²SCAN it lies 780% above the host's phonon bands. The light atom with the largest share is H (97%), which is nearest to Al at 1.60 Å.", "r²SCAN": 1791.0, "HSE06": 1775.0, "PBEsol": 1676.0, "RPBE": 1730.0}, {"member": "P_Te–H_i(0)", "note": "In r²SCAN it lies 996% above the host's phonon bands. The light atom with the largest share is H (97%), which is nearest to P at 1.43 Å.", "r²SCAN": 2230.0, "HSE06": 2300.0, "PBEsol": 2122.0, "RPBE": 2206.0}, {"member": "Cl_Te–H_i(0)", "note": "In r²SCAN it lies 628% above the host's phonon bands. The light atom with the largest share is H (99%), which is nearest to Zn at 1.71 Å and Zn at 1.71 Å.", "r²SCAN": 1481.0, "HSE06": 1489.0, "PBEsol": 1415.0, "RPBE": 1493.0}], "agreement": {"margin": 10.0, "all methods": {"on_each_member's_sign": {"agree": 7, "disagree": 0}, "on_each_pair's_order": {"agree": 21, "disagree": 0}}, "HSE06 against r²SCAN": {"on_each_member's_sign": {"agree": 7, "disagree": 0}, "on_each_pair's_order": {"agree": 21, "disagree": 0}, "mean_difference": 22.0, "mean_absolute_difference_as_percent_of_the_mean_size": 1.3, "mean_absolute_difference_in_changes_between_members_as_percent_of_their_mean_size": 3.2}, "PBEsol against r²SCAN": {"on_each_member's_sign": {"agree": 7, "disagree": 0}, "on_each_pair's_order": {"agree": 21, "disagree": 0}, "mean_difference": -124.0, "mean_absolute_difference_as_percent_of_the_mean_size": 5.4, "mean_absolute_difference_in_changes_between_members_as_percent_of_their_mean_size": 8.7}, "RPBE against r²SCAN": {"on_each_member's_sign": {"agree": 7, "disagree": 0}, "on_each_pair's_order": {"agree": 21, "disagree": 0}, "mean_difference": -40.9, "mean_absolute_difference_as_percent_of_the_mean_size": 2.2, "mean_absolute_difference_in_changes_between_members_as_percent_of_their_mean_size": 4.8}}}]}